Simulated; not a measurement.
{"formula": "Ti10Ga6C", "space_group": "P-31m", "property": "pair of antisites", "of": {"defect": "Ga and Ti on each other's sites", "charge": 0}, "method": {"name": "r²SCAN supercell, relaxed in a fixed cell", "program": "dft", "known_error": "It wasn't checked against measurement; in our tests larger cells changed it by up to 0.52 eV, and may change it by more where the two atoms aren't neighbours or leave their sites."}, "notes": ["Two nearby atoms of unlike elements, from among Ga and Ti, were exchanged in an antiferromagnetic supercell of 51 atoms that repeats every 9.3 Å, and all atoms were relaxed in the fixed cell.", "An element's sites are numbered in the order in which the structure lists them.", "The remaining notes are on the crystal's structure and ground state.", "r²SCAN can give a metal moments that are too large, or that the real one lacks, and can choose the wrong order."], "values": {"energy_to_exchange_two_nearby_atoms_eV": 2.02}, "structure": {"cell": {"a": 7.579, "c": 5.313}, "sites": [["Ti", "2c", "1/3", "2/3", 0], ["Ti", "2d", "1/3", "2/3", 0.5], ["Ti", "6k", 0.2311, 0, 0.2378], ["Ga", "6k", 0.399, 0, 0.7448], ["C", "1a", 0, 0, 0]], "relaxed_in": "r²SCAN", "starting_structure": "a guess, made by putting other elements into another crystal's structure, and relaxing or resizing it with learned potentials"}, "ground_state": {"method": "r²SCAN", "program": "dft", "energy_above_hull_meV_per_atom": 0, "magnetic_order": "antiferromagnetic"}, "notes_on_the_results": {"notes": ["The cheapest pair is Ga–Ti2 (2.66 Å), whose exchange takes 2.02 eV.", "The mean distance to the atoms that were nearest to each site goes from 2.71 to 2.74 Å with Ti on Ga's site (7 Ti and 1 Ga, which end at 2.66 to 2.97 Å) and from 2.66 to 2.65 Å with Ga on Ti2's site (3 Ti and 5 Ga, which end at 2.59 to 2.74 Å).", "The exchanged atoms' moments: Ti +0.3 μB, against +0.5 on its own site. Each is counted in a sphere whose size follows the atom's shortest bond, so part of a change can come from that. It has a net moment of 0.52 μB.", "One Ga lies 6.4 Å away, about as far as the supercell reaches, yet its bond to one Ga, which is 4.6 Å from the defect, goes from 3.02 to 3.14 Å. So the distortion may be that of the defect and its copies together, and a lone one's may differ. A learned potential (PET-OMat) gave DFT its first guesses, and found no other low minimum by pushing the atoms around this pair, leaving aside any in which it goes back. Also relaxed: Ga–Ti1 (2.69 Å), 0.47 eV higher. That comparison is only on the relaxation's coarser k-points. Further pairs were relaxed only with that potential, which puts Ga–Ti3 (2.81 Å), Ga–Ti3 (2.63 Å), Ga–Ti3 (2.98 Å) and Ga–Ti3 (2.91 Å) higher, though it can misrank them."]}, "run_times": {"this_property": ["The learned potential PET-OMat, relaxations of a supercell with an antisite pair (51 atoms, 6 defect positions): 30 s on 16 vCPUs (AMD EPYC).", "r²SCAN relaxation in a fixed cell, 3 runs (51 atoms, 3×3×3 k-mesh, spin-polarised): from 2.4 min (4 steps) to 3.4 min (5 steps) on 16 vCPUs (AMD EPYC), summing to 8.8 min.", "r²SCAN single point, 6 runs (spin-polarised): from 47 s (17 atoms, 588 k-points) to 12 min (51 atoms, 196 k-points) on 16 vCPUs (AMD EPYC), summing to 23 min.", "r²SCAN single point (17 atoms, 81 k-points, spin-polarised): 49 s on 4 vCPUs (AMD EPYC).", "Together these used 8.7 vCPU-hours.", "Its runs, timed or not, include those on the perfect crystal."]}}